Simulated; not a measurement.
{"property": "nucleation of a metal on a surface: a small cluster, flat against heaped", "metal": "Rh", "atoms": 5, "substrate": "bare TaC(100)", "series": ["Rh clusters on bare TaC(100), by the number of atoms", "Clusters of 5 atoms on bare TaC(100), by the metal", "Clusters of 5 Rh atoms, by the substrate"], "slab": "The slab was cut from the bulk crystal, with 4 atomic layers. The lowest 2 are held at the bulk's places. Its cell has 104 atoms. ", "method": "Plane-wave PAW DFT, with a dipole correction, a 3×3 k-mesh and 0.15 eV of Gaussian smearing, from which the energies are extrapolated to none. r²SCAN+rVV10 (cutoff 450 eV) chose the structures. RPBE (420 eV) and PBEsol (420 eV) relaxed those again wherever they give a value, with no wider search. All are on r²SCAN+rVV10's lattice. In the DFT code each final energy had a search for lower electronic states with collinear spins, which doesn't try every magnetic order. There is no spin–orbit, zero-point or thermal term, and no vibrations were calculated. The free atom is in each method's lowest state, which needn't be the real atom's.", "search": "The learned potentials PET-MAD-S v1.6.0 and PET-OMat-S v1.0.0 (with D3) and a third one relaxed 470 random, grown and altered starts, and any that split or came within 4.3 Å of its periodic image was dropped. r²SCAN+rVV10 at 450 eV on a 2×2 k-mesh shifted off Γ began to relax 19 of their low structures, and went on with 5, of which 3 had the full settings. A potential also chose some of the relaxations' steps, but every structure here ends on DFT's own forces (at most 0.06 eV/Å, or 0.08 in the other relaxed methods).", "definitions": "A cluster is heaped if an atom sits on top of others, or stands over 1.2 Å above one and clearly further from the slab, so an upright one counts. Any other is called flat, and can be tilted, puckered or even three-dimensional. Either may be a saddle. One under which a bond of the slab has parted counts apart, as reacted. Reactions, alloying and defects weren't searched for. But for their difference, the energies are of the lower of flat and heaped, and a positive binding is a gain.", "known_errors": "This method missed our own marks against measurements. In r²SCAN+rVV10, dimers' binding on metals had a median error of 47% (0.09 eV; always guessing the measured median gives 34%), too strong in 6 of 14, with the right sign in 10 of 11 changes over 0.1 eV. Lone atoms' binding, nearly all on metals, had a median error of 26% (0.53 eV; always guessing the measured median gives 15%), too strong in 21 of 26, with the right sign in 48 of 62 changes over 0.1 eV. Whether the flat cluster of six is the lower gave the observed wetting in 50 of 59 pairs, and wrongly said 'wets' in 9 and 'does not wet' in 0, while guessing that metals alone are wetted gets 50. No nitride, silica or passivated face was among these. A search of twice the effort from another seed, on 25 random pairs of this sort, ended over 0.1 eV lower for 8 of 129 structures and as much higher for 1 (by at most 1.2 eV, or 11% of that one's binding against free atoms). It found 6 forms that the first hadn't, and missed 3. With a denser mesh (and a metal one layer thicker) or a wider sheet, the binding per atom of 12 clusters of four against free atoms moved by at most 0.09 eV (2%). Heaped less flat moved by at most 0.11 eV (10% of its mean size), but for one case whose new search missed the lowest heap, by 2.0 eV.", "doubts": ["Some of these results are doubtful; see the notes after them."], "energies_eV": {"heaped less flat, for the whole cluster (positive if flat is lower)": {"r²SCAN+rVV10": 0.19, "RPBE": 0.03, "PBEsol": 0.18}, "binding per atom, against lone adatoms": {"r²SCAN+rVV10": 0.49, "RPBE": 0.36, "PBEsol": 0.51}, "binding of the last atom, against a lone adatom": {"r²SCAN+rVV10": 0.58, "RPBE": 0.46, "PBEsol": 0.72}, "energy per atom over the bulk metal": {"r²SCAN+rVV10": 0.57, "RPBE": 0.39, "PBEsol": 0.56}, "binding per atom, against free atoms": {"r²SCAN+rVV10": 5.22, "RPBE": 4.59, "PBEsol": 6.11}, "binding against two clusters, of 3 and 2 atoms": {"r²SCAN+rVV10": 0.5, "RPBE": 0.39, "PBEsol": 0.58}}, "agreement_on_the_sign": {"heaped less flat, for the whole cluster (positive if flat is lower)": "too close to tell, as a value is within 0.05 eV of zero", "binding per atom, against lone adatoms": "all 3 methods agree"}, "structures_in_r²SCAN+rVV10": {"surface_cell_ang": [[11.35, 0.0], [0.0, 11.35]], "flat": {"shape": "planar", "raised_atoms": 0, "distances_between_neighbours_ang": [2.69, 2.75, 2.8, 2.82, 2.83], "each_atom's_nearest_in_the_slab_ang": ["C 1.90", "C 1.92", "C 1.95", "C 1.94", "C 1.90"], "heights_over_the_clean_slab's_highest_atom_but_H_ang": [1.73, 1.74, 1.76, 1.76, 1.72], "largest_move_of_a_slab_atom_but_H_ang": 0.17, "bader_charge_e": -1.71, "atoms'_Hirshfeld_moments_muB": [0.0, 0.0, 0.0, 0.0, 0.0], "moment_of_the_cell_muB": 0.0, "work_function_eV": 3.94, "binding_within_the_cluster_lifted_off_and_frozen_eV": 8.14, "binding_of_that_frozen_cluster_to_the_slab_eV": 17.94, "distance_to_its_periodic_image_ang": 4.9, "atoms_from_its_middle_ang": ["Rh 1.22 0.62 -0.01", "Rh 3.50 -0.83 0.00", "Rh -0.53 -1.56 0.02", "Rh -1.18 1.95 0.02", "Rh -3.01 -0.19 -0.02"], "nearest_slab_atoms_ang": ["C -3.16 -0.26 -1.91", "C 1.22 0.63 -1.91", "C 3.87 -1.16 -1.86", "C -1.40 2.40 -1.86", "C -0.52 -2.04 -1.87", "Ta -0.98 0.18 -1.83", "Ta 3.45 1.14 -1.82", "Ta 1.67 -1.65 -1.78", "Ta 0.82 2.89 -1.83", "Ta -3.64 1.99 -1.84", "Ta -2.73 -2.51 -1.84", "Ta -5.33 -0.70 -1.83", "Ta 4.31 -3.36 -1.90", "Ta -0.08 -4.22 -1.90", "Ta -1.84 4.58 -1.90"]}, "heaped": {"shape": "three-dimensional", "raised_atoms": 1, "distances_between_neighbours_ang": [2.57, 2.57, 2.57, 2.57, 2.77, 2.77, 2.77, 2.78], "each_atom's_nearest_in_the_slab_ang": ["C 1.92", "C 1.92", "C 1.92", "C 1.92", "Ta 3.50"], "heights_over_the_clean_slab's_highest_atom_but_H_ang": [1.75, 1.75, 1.75, 1.75, 3.42], "largest_move_of_a_slab_atom_but_H_ang": 0.16, "bader_charge_e": -1.41, "atoms'_Hirshfeld_moments_muB": [0.0, 0.0, 0.0, 0.0, 0.0], "moment_of_the_cell_muB": 0.0, "work_function_eV": 4.08, "binding_within_the_cluster_lifted_off_and_frozen_eV": 11.36, "binding_of_that_frozen_cluster_to_the_slab_eV": 14.53, "distance_to_its_periodic_image_ang": 7.6, "atoms_from_its_middle_ang": ["Rh 0.40 -1.92 -0.33", "Rh 1.92 0.40 -0.33", "Rh -0.39 1.92 -0.33", "Rh -1.92 -0.39 -0.33", "Rh 0.00 0.00 1.33"], "nearest_slab_atoms_ang": ["C -0.44 2.21 -2.23", "C 2.21 0.44 -2.23", "C -2.22 -0.44 -2.23", "C 0.44 -2.22 -2.23", "Ta 0.00 0.00 -2.16", "Ta 1.79 2.68 -2.15", "Ta 2.68 -1.79 -2.15", "Ta -2.68 1.79 -2.15", "Ta -1.79 -2.69 -2.15", "Ta -0.88 4.39 -2.21", "Ta 4.39 0.88 -2.21", "Ta -4.39 -0.88 -2.21", "Ta 0.88 -4.39 -2.21"]}}, "lone_adatom": {"binding_against_the_free_atom_eV": {"r²SCAN+rVV10": 4.73, "RPBE": 4.23, "PBEsol": 5.6}, "in_r²SCAN+rVV10": {"each_atom's_nearest_in_the_slab_ang": ["C 1.88"], "heights_over_the_clean_slab's_highest_atom_but_H_ang": [1.7], "largest_move_of_a_slab_atom_but_H_ang": 0.19, "bader_charge_e": -0.43, "atoms'_Hirshfeld_moments_muB": [0.0], "moment_of_the_cell_muB": 0.0, "work_function_eV": 3.48}}, "free_atom's_unpaired_electrons": {"r²SCAN+rVV10": 3.0, "RPBE": 3.0, "PBEsol": 3.0}, "bulk_metal_cohesive_energy_eV": {"r²SCAN+rVV10": 5.79, "RPBE": 4.99, "PBEsol": 6.68}, "clean_slab_in_r²SCAN+rVV10": {"work_function_eV": 3.57}, "other_runs": "Those of the lone adatom, the clean slab and the other references are in this pair's record of two atoms, and each smaller cluster's in its own.", "notes_on_the_results": {"doubts": ["With 5 Rh a learned potential gave a lower structure that came too near its periodic image, such as an endless chain, so a larger cell may hold a lower and longer shape."]}, "run_times": ["relaxations with a learned potential, and not DFT, 5 runs (109 atoms): 1 to 33 s each on one shared H100.", "search for a cluster's structures on the learned potential PET-MAD-S v1.6.0 (109 atoms): 374 s on 8 vCPUs (AMD EPYC).", "search for a cluster's structures on the learned potential PET-OMat-S v1.0.0 (109 atoms): 283 s on 8 vCPUs (Intel Xeon).", "r²SCAN+rVV10 points of a first look at a cluster, in the DFT code, 8 runs (109 atoms): 270 to 636 s each on 16 vCPUs (AMD EPYC, Intel Xeon).", "r²SCAN+rVV10 points of a first look at a cluster (first steps chosen on PET-MAD-S v1.6.0, corrected to them), in the DFT code, 6 runs (109 atoms): 257 to 492 s each on 16 vCPUs (AMD EPYC, Intel Xeon).", "r²SCAN+rVV10 points of a first look at a cluster (first steps chosen on PET-OMat-S v1.0.0, corrected to them), in the DFT code, 5 runs (109 atoms): 238 to 552 s each on 16 vCPUs (AMD EPYC, Intel Xeon).", "r²SCAN+rVV10 points that relax a cluster (first steps chosen on PET-MAD-S v1.6.0, corrected to them), in the DFT code, 2 runs (109 atoms): 100 to 127 s each on 8 vCPUs (AMD EPYC, Intel Xeon).", "r²SCAN+rVV10 points that relax a cluster, with the search for lower states (first steps chosen on PET-MAD-S v1.6.0, corrected to them), in the DFT code, 2 runs (109 atoms): 559 to 680 s each on 32 vCPUs (AMD EPYC).", "r²SCAN+rVV10 points that relax a cluster, with the search for lower states (first steps chosen on PET-OMat-S v1.0.0, corrected to them), in the DFT code (109 atoms): 507 s on 32 vCPUs (AMD EPYC).", "RPBE points that relax a cluster, with the search for lower states (first steps chosen on PET-MAD-S v1.6.0, corrected to them), in the DFT code, 2 runs (109 atoms): 342 to 344 s each on 32 vCPUs (AMD EPYC).", "PBEsol points that relax a cluster, with the search for lower states (first steps chosen on PET-MAD-S v1.6.0, corrected to them), in the DFT code, 2 runs (109 atoms): 360 to 361 s each on 32 vCPUs (AMD EPYC).", "r²SCAN+rVV10 single points of a cluster lifted off its slab, with the search for lower states, in the DFT code, 2 runs (5 atoms): 699 to 1,257 s each on 8 vCPUs (AMD EPYC, Intel Xeon)."]}